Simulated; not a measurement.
{"formula": "CaCm2S4", "space_group": "I-42d", "property": "magnetic ground state among collinear orders", "method": {"name": "r²SCAN", "program": "dft", "known_error": "On compounds of Ce, Yb and the actinides in our tests, it told rightly whether a magnet has a net moment or is an antiferromagnet in 29 of 41, and gave moments to 30 of 43 that have no magnetic order."}, "notes": ["The moments are spins alone, and a site's is that within a sphere whose radius is about 0.4 of its atom's shortest bond.", "The values with spin–orbit coupling rest on a further run, with no atom moved and the spins started along c. All the others leave it out.", "Nearly all the compounds of Cm from which the hull is built are copies of like elements' compounds, so a missing competing phase is likelier than usual.", "The gap in r²SCAN is typically 20 to 30% too narrow, by our tests."], "caution": "Some of these results are doubtful; see the notes after them.", "values": {"magnetic_order": "antiferromagnetic", "kind_of_order_is_decided_in_this_method": true, "net_moment_μB_per_formula_unit": 0.0, "site_moments_μB": {"Cm": [6.71, -6.71]}, "with_spin_orbit": {"sizes_of_spin_moments_μB": {"Cm": 6.54}}, "without_it_on_the_same_k_points": {"sizes_of_spin_moments_μB": {"Cm": 6.71}}, "list_of_orders": [{"order": "the ground state's order (spins opposed in all of the Cm–Cm pairs at 3.99 Å, none at 4.73 Å and all at 5.77 Å)", "energy_meV_per_magnetic_atom": -12.0}, {"order": "spins opposed in 3/4 of the Cm–Cm pairs at 3.99 Å, half at 4.73 Å and 1/4 at 5.77 Å", "energy_meV_per_magnetic_atom": -8.5}, {"order": "spins opposed in half of the Cm–Cm pairs at 3.99 Å, none at 4.73 Å and half at 5.77 Å", "energy_meV_per_magnetic_atom": -6.4}, {"order": "spins opposed in half of the Cm–Cm pairs at 3.99 Å, all at 4.73 Å and half at 5.77 Å", "energy_meV_per_magnetic_atom": -6.2}, {"order": "parallel spins", "energy_meV_per_magnetic_atom": 0}]}, "structure": {"cell": {"a": 8.488, "c": 8.522}, "sites": [["Ca", "4a", 0, 0, 0], ["Cm", "8d", 0.3706, 0.25, 0.125], ["S", "16e", 0.0718, 0.1798, 0.3078]], "relaxed_in": "r²SCAN", "starting_structure": "a guess, made by putting other elements into another crystal's structure, with its cell estimated from like compounds, by learned potentials and a fit to DFT's volumes"}, "ground_state": {"method": "r²SCAN", "program": "dft", "energy_above_hull_meV_per_atom": 18}, "notes_on_the_results": {"notes": ["By their coarse meshes of k-points, the list's energies can be several meV off.", "Spins are opposed in all of the Cm–Cm pairs at 3.99 Å and in none at 4.73 Å. The spins form alternating (001) layers, 2.1 Å apart. The pairs that S bridges at over 140° are Cm–S–Cm at 5.77 Å (160°), all opposed.", "This is the lowest state found from eight collinear starts. The list's distances and energies, per Cm, are from rougher runs with fewer k-points, on the structure relaxed from parallel spins. With the full k-points, and relaxed only where that promised a gain, this state lies 11.9 meV per Cm below parallel spins. Relaxing this order promised next to no gain, so its structure is the one to which the parallel start relaxed. The list leaves out further states, from −6.0 up."]}}